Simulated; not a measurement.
{"formula": "Ra2SrOsO6", "space_group": "I4/m", "property": "a calculation that gave no result", "of": {"calculation": "a metal's optical spectrum", "settings": {"wavelength": 633, "thickness": 10, "windows": true}}, "method": {"name": "a metal's optical spectrum, for the crystal as relaxed in r²SCAN", "program": "dft"}, "notes": ["The remaining notes are on the crystal's structure and ground state.", "Nearly all the compounds of Ra from which the hull is built are copies of like elements' compounds, so a missing competing phase is likelier than usual.", "Without a U, r²SCAN can turn an insulating oxide or halide with moments into a metal.", "The magnetic orders were compared without spin–orbit coupling, which is strong on Os, and can change which is lowest.", "r²SCAN can give a metal moments that are too large, or that the real one lacks, and can choose the wrong order."], "caution": "The crystal's structure or ground state is in some doubt; see the notes after the results.", "structure": {"cell": {"a": 6.116, "c": 8.649}, "sites": [["Ra", "4d", 0, 0.5, 0.25], ["Sr", "2a", 0, 0, 0], ["Os", "2b", 0, 0, 0.5], ["O", "4e", 0, 0, 0.2778], ["O", "8h", 0.2754, 0.2801, 0]], "relaxed_in": "r²SCAN", "starting_structure": "a guess, made by putting other elements into another crystal's structure, with its cell estimated from like compounds, by learned potentials and a fit to DFT's volumes"}, "ground_state": {"method": "r²SCAN", "program": "dft", "energy_above_hull_meV_per_atom": 0, "magnetic_order": "antiferromagnetic"}, "notes_on_the_results": {"notes": ["It was stopped before it finished.", "The remaining notes are on the crystal's structure and ground state.", "The crystal's structure is within 0.1 Å of space group Fm-3m.", "In its magnetic order, a distortion strains the crystal by up to 0.2% and shifts atoms by up to 0.02 Å, which is averaged out in the structure that is given.", "Spin–orbit coupling takes the ground state's density of states at the Fermi level from 0.55 to 0.41 per eV per atom."]}, "run_times": {"this_calculation": ["r²SCAN single point with independent-particle optics, unfinished (20 atoms, 256 k-points, 137 empty bands, spin-polarised): 5.0 h on 16 vCPUs (Intel Xeon)."]}}